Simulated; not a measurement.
{"formula": "Ti3Nb3Si2", "space_group": "R32", "property": "orbital make-up of the electronic states", "method": {"name": "r²SCAN, with Löwdin's projections of the states", "program": "our DFT code", "known_error": "In our tests on 61 crystals, our DFT code and VASP agreed within 0.05 eV on a centre and 1 point on a share nine times in ten, but another choice of orbitals often changes a share by 10 to 60% of itself, and typically moves a centre by 0.1 eV, or by 0.3 for an early metal's d and 0.7 for a metal's p."}, "notes": ["Our DFT code projects the states on free atoms' orbitals, made orthogonal by Löwdin's method, and our own script averages over energy, so counts and shares are approximate.", "A shell's centre is the mean energy of the middle 80% of its filled states, over all its element's atoms, and its marks are the means around their 10% and 90% points. Its count includes its share of the bonds, so a formally empty shell has one too.", "Energies are from the Fermi level, and states are counted down to −17 eV. A shell may have gaps between its marks, so its centre is a mean and needn't be a level. Weight in a distant band can pull a mark far out, and the centre too.", "Densities of states are of both spins, and are converged to about 5%, except beside narrow peaks and in dips. Those at the Fermi level are averaged over about 0.1 eV, so beside a steep edge they take in its tail.", "The rest of the states lies in shells that aren't named, such as most elements' outer s, or in no orbital, as between the atoms. Most metals' empty p shells aren't projected on, so their neighbours' counts and shares take in part of that weight."], "caution": "The crystal's structure or ground state is in some doubt; see the notes after the results.", "values": {"filled_shells": {"Ti 3d": {"electrons_per_atom": 2.9, "centre_eV": -1.57, "lower_mark_eV": -3.8, "upper_mark_eV": -0.3}, "Nb 4d": {"electrons_per_atom": 4.5, "centre_eV": -1.89, "lower_mark_eV": -4.5, "upper_mark_eV": -0.3}, "Si 3p": {"electrons_per_atom": 3.1, "centre_eV": -3.29, "lower_mark_eV": -4.7, "upper_mark_eV": -1.2}}, "states_at_the_fermi_level_per_eV_per_atom": 1.16, "mean_states_per_eV_per_atom_in_ranges_from_the_fermi_level": {"−1.5 to 0 eV": 1.01, "−0.3 to 0 eV": 1.11, "0 to 0.3 eV": 1.24, "0 to 1.5 eV": 0.69}, "shares_at_the_fermi_level_percent": {"Ti 3d": 42, "Nb 4d": 41, "Si 3p": 6, "the rest": 10}, "states_at_the_fermi_level_per_eV_per_atom_of_its_element": {"Ti 3d": 1.3, "Nb 4d": 1.28, "Si 3p": 0.29}}, "structure": {"cell": {"a": 7.131, "c": 8.748}, "sites": [["Ti", "9d", 0.7457, 0, 0], ["Nb", "9e", 0.2504, 0, 0.5], ["Si", "6c", 0, 0, 0.2531]], "relaxed_in": "r²SCAN", "starting_structure": "a guess, made by putting other elements into another crystal's structure, and relaxing or resizing it with learned potentials"}, "ground_state": {"method": "r²SCAN", "program": "our DFT code", "energy_above_hull_meV_per_atom": 96, "magnetic_order": "ferromagnetic", "kind_of_order_is_decided_in_this_method": false}, "notes_on_the_results": {"notes": ["Within 1.5 eV of the Fermi level the density of states, per eV and atom and averaged over about 0.1 eV, is highest (1.31) at +0.25 eV. It stays above half of that from −2.12 to +0.53 eV, which reaches beyond those 1.5 eV. Within 1.5 eV of the Fermi level it is lowest (0.33) at +0.70 eV.", "The remaining notes are on the crystal's structure and ground state.", "The magnetic order is undecided, since the lowest states are too close to rank with confidence. DFT often gives a metal weak moments that the real one lacks, so this one's may not be real."]}, "run_times": {"this_property": ["Our DFT code, r²SCAN single point with density of states (8 atoms, 7×7×7 k-mesh, 13×13×13 k-mesh for the density of states, spin-polarised): 74 s on 16 vCPUs (Intel Xeon)."]}}